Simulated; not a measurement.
{"formula": "Pb4P6N12S", "space_group": "I-43m", "property": "orbital make-up of the electronic states", "method": {"name": "r²SCAN, with Löwdin's projections of the states", "program": "our DFT code", "known_error": "In our tests on 61 crystals, our DFT code and VASP agreed within 0.05 eV on a centre and 1 point on a share nine times in ten, but another choice of orbitals often changes a share by 10 to 60% of itself, and typically moves a centre by 0.1 eV, or by 0.3 for an early metal's d and 0.7 for a metal's p."}, "notes": ["Our DFT code projects the states on free atoms' orbitals, made orthogonal by Löwdin's method, and our own script averages over energy, so counts and shares are approximate.", "A shell's centre is the mean energy of the middle 80% of its filled states, over all its element's atoms, and its marks are the means around their 10% and 90% points. Its count includes its share of the bonds, so a formally empty shell has one too.", "Energies are from the valence-band top, and states are counted down to −12 eV, or −17 for Pb 6s. A shell may have gaps between its marks, so its centre is a mean and needn't be a level. Weight in a distant band can pull a mark far out, and the centre too.", "The shares of the highest filled and the lowest empty state are means over any states that are degenerate with them. Those within 0.3 eV can differ, since a flatter band nearby can outweigh that state.", "The rest of the states lies in shells that aren't named, such as most elements' outer s, or in no orbital, as between the atoms.", "These states are calculated without spin–orbit coupling, which would split Pb 6p.", "The remaining notes are on the crystal's structure and ground state.", "The gap in r²SCAN is typically 20 to 30% too narrow, by our tests.", "With spin–orbit coupling a gap in r²SCAN is usually too narrow, so it needn't be nearer the real one than the gap without."], "caution": "Some of these results are doubtful; see the notes after them.", "structure": {"cell": {"a": 8.868}, "sites": [["Pb", "8c", 0.1818, 0.1818, 0.1818], ["P", "12d", 0.25, 0.5, 0], ["N", "24g", 0.1505, 0.1505, 0.466], ["S", "2a", 0, 0, 0]], "relaxed_in": "r²SCAN", "starting_structure": "a guess, made by putting other elements into another crystal's structure, and relaxing or resizing it with learned potentials"}, "values": {"filled_shells": {"Pb 6s": {"electrons_per_atom": 2.0, "centre_eV": -5.95, "lower_mark_eV": -8.6, "upper_mark_eV": -0.4}, "Pb 6p": {"electrons_per_atom": 1.1, "centre_eV": -3.35, "lower_mark_eV": -7.5, "upper_mark_eV": -1.2}, "P 3p": {"electrons_per_atom": 1.4, "centre_eV": -7.65, "lower_mark_eV": -10.6, "upper_mark_eV": -3.1}, "N 2p": {"electrons_per_atom": 4.4, "centre_eV": -3.91, "lower_mark_eV": -8.9, "upper_mark_eV": -0.9}, "S 3p": {"electrons_per_atom": 4.7, "centre_eV": -1.61, "lower_mark_eV": -4.7, "upper_mark_eV": -0.1}}, "shares_within_0.3_eV_of_the_valence_band_top_percent": {"N 2p": 46, "S 3p": 27, "Pb 6s": 17, "Pb 6p": 3, "P 3p": 2, "the rest": 5}, "shares_within_0.3_eV_of_the_conduction_band_bottom_percent": {"Pb 6p": 70, "N 2p": 6, "P 3p": 6, "the rest": 18}, "shares_of_the_highest_filled_state_percent": {"N 2p": 47, "S 3p": 26, "Pb 6s": 19, "Pb 6p": 2, "P 3p": 2, "the rest": 4}, "shares_of_the_lowest_empty_state_percent": {"Pb 6p": 70, "P 3p": 6, "N 2p": 5, "the rest": 19}}, "ground_state": {"method": "r²SCAN", "program": "our DFT code", "energy_above_hull_meV_per_atom": 0, "magnetic_order": "none"}, "notes_on_the_results": {"notes": ["What a shell has below the lowest energy that is counted, as in the 2s bands of N, O and F, is left out, so its count can be short. That limit may run through a band here, so the marks and centres of P 3p may depend on it."]}, "run_times": {"this_property": ["Our DFT code, r²SCAN single point with density of states (23 atoms, 4×4×4 k-mesh, 9×9×9 k-mesh for the density of states): 30 s on 16 vCPUs (Intel Xeon)."]}}